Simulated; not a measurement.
{"material": "amorphous Si₅₂La₄₈ oxynitride with 6% N", "family": "silicate, aluminate and oxynitride glasses", "design": {"Al": 0, "Mg": 0, "Sr": 0, "La": 48, "Y": 0, "Sc": 0, "Ta": 0, "Ti": 0, "nitrogen": 6}, "nominal_atomic_percent": {"Si": 19.2, "La": 17.72, "O": 59.3, "N": 3.79}, "method": "One small cell of this glass, which a learned potential quenched from the melt. r²SCAN in the DFT code relaxed the atoms without spin, in a cell whose volume the potential had set, and HSE06 was run on the result. A gap lies between a cell's highest filled and lowest empty levels at Γ, so tail and defect states count. The formation energy is from the elements' crystals and O₂ and N₂ molecules, with no correction. The quench is many orders of magnitude faster than any real melt's, and the glass has no hydrogen or pores, so a deposited film may be denser or lighter. This composition may crystallise, unmix or lose nitrogen when it is really melted.", "check_against_measurements": "None of these values has been checked against measurements.", "atoms_in_the_cell": {"La": 13, "N": 3, "O": 47, "Si": 16}, "shows_crystalline_order": false, "formation_energy_ev_per_atom": -3.171, "r2scan_gap_ev": 3.834, "hse06_gap_ev": 4.893, "relaxation": {"converged": true, "steps": 15, "energy_change_ev": -0.166, "largest_force_left_ev_per_angstrom": 0.047}, "structure_from_the_learned_potential": {"cubic_cell_side_angstrom": 10.489, "positions_angstrom": {"La": [[4.493, 4.413, 1.574], [2.921, 9.916, 6.412], [1.456, 7.641, 0.022], [5.532, 5.062, 5.36], [7.307, 2.032, 1.539], [2.842, 0.304, 2.545], [8.945, 9.246, 6.36], [9.917, 0.266, 9.657], [9.614, 2.736, 6.7], [5.088, 6.789, 9.03], [5.931, 2.434, 8.354], [0.059, 3.306, 2.909], [6.095, 8.613, 3.261]], "N": [[8.662, 3.912, 8.664], [8.557, 5.943, 0.18], [6.023, 4.939, 8.007]], "O": [[5.254, 2.663, 6.052], [6.466, 7.348, 5.384], [3.309, 4.805, 5.755], [7.312, 8.332, 10.051], [10.115, 8.225, 2.14], [2.034, 7.359, 4.037], [4.415, 7.941, 7.146], [5.033, 9.501, 9.825], [0.972, 8.644, 6.109], [0.971, 6.021, 6.089], [8.193, 6.646, 8.105], [8.613, 2.11, 3.807], [0.875, 3.56, 5.195], [6.811, 9.153, 7.269], [7.352, 0.564, 9.697], [2.851, 3.644, 9.944], [2.667, 6.291, 1.625], [5.892, 6.376, 0.857], [7.792, 1.308, 6.189], [9.232, 0.284, 1.531], [7.018, 4.442, 2.134], [6.129, 1.243, 3.949], [4.958, 9.443, 5.209], [3.321, 0.975, 0.076], [9.836, 7.411, 4.561], [9.859, 8.194, 9.443], [5.611, 2.862, 0.198], [6.383, 10.102, 1.444], [4.067, 0.763, 8.07], [4.678, 3.301, 3.564], [1.539, 4.064, 7.648], [8.027, 4.613, 6.202], [0.468, 5.006, 9.895], [2.736, 6.084, 9.126], [7.905, 6.912, 2.619], [2.527, 9.322, 9.061], [4.554, 6.389, 3.45], [10.179, 5.538, 2.738], [7.977, 9.953, 4.325], [0.946, 1.92, 9.673], [10.102, 0.489, 7.396], [3.67, 8.629, 2.423], [1.096, 9.857, 0.955], [0.701, 10.479, 3.43], [3.496, 1.14, 4.638], [9.323, 3.325, 0.793], [2.045, 2.508, 1.661]], "Si": [[0.896, 7.337, 5.191], [4.831, 2.078, 4.626], [2.222, 2.238, 0.062], [10.419, 9.871, 2.146], [7.647, 1.044, 4.605], [7.337, 5.842, 1.419], [1.783, 4.598, 6.084], [5.721, 8.478, 6.304], [9.357, 4.459, 10.113], [1.887, 4.707, 9.1], [9.523, 6.958, 3.007], [7.708, 5.047, 7.748], [6.574, 9.785, 10.359], [3.705, 10.369, 9.372], [3.216, 7.124, 2.912], [8.517, 7.291, 9.584]]}}, "structure_relaxed_by_dft": {"cubic_cell_side_angstrom": 10.489, "positions_angstrom": {"La": [[4.494, 4.43, 1.525], [3.017, 9.812, 6.377], [1.391, 7.612, 0.0], [5.544, 5.122, 5.393], [7.253, 2.021, 1.544], [2.848, 0.373, 2.507], [8.962, 9.088, 6.429], [9.847, 0.28, 9.641], [9.613, 2.75, 6.669], [5.022, 6.761, 9.038], [5.975, 2.408, 8.253], [0.002, 3.297, 2.919], [6.17, 8.637, 3.335]], "N": [[8.6, 3.903, 8.674], [8.551, 5.933, 0.192], [5.988, 4.961, 7.967]], "O": [[5.182, 2.756, 5.989], [6.633, 7.405, 5.431], [3.293, 4.879, 5.746], [7.321, 8.349, 10.122], [10.09, 8.232, 2.073], [2.092, 7.358, 4.043], [4.502, 7.87, 7.093], [5.024, 9.502, 9.868], [1.019, 8.574, 6.148], [0.883, 5.944, 5.972], [8.145, 6.647, 8.137], [8.704, 2.152, 4.032], [0.948, 3.483, 5.14], [6.856, 9.14, 7.398], [7.317, 0.583, 9.749], [2.816, 3.618, 9.901], [2.76, 6.437, 1.596], [5.91, 6.343, 0.86], [7.611, 1.487, 6.33], [9.245, 0.318, 1.571], [7.019, 4.428, 2.171], [6.179, 1.323, 3.976], [5.108, 9.484, 5.284], [3.265, 0.968, 0.027], [9.876, 7.466, 4.505], [9.817, 8.202, 9.396], [5.631, 2.866, 0.189], [6.376, 10.116, 1.483], [4.089, 0.701, 8.045], [4.533, 3.17, 3.416], [1.494, 4.062, 7.595], [8.021, 4.638, 6.21], [0.441, 4.968, 9.871], [2.672, 6.055, 9.099], [7.92, 6.89, 2.649], [2.58, 9.24, 9.044], [4.614, 6.429, 3.475], [10.264, 5.578, 2.694], [7.997, 10.041, 4.49], [0.92, 1.907, 9.536], [9.951, 0.447, 7.38], [3.767, 8.721, 2.571], [1.08, 9.848, 0.895], [0.763, 10.425, 3.39], [3.532, 1.05, 4.655], [9.298, 3.301, 0.787], [1.908, 2.477, 1.575]], "Si": [[0.921, 7.32, 5.158], [4.796, 2.076, 4.594], [2.147, 2.215, 10.476], [10.437, 9.877, 2.113], [7.641, 1.123, 4.757], [7.341, 5.828, 1.447], [1.782, 4.578, 6.025], [5.834, 8.482, 6.359], [9.326, 4.434, 10.11], [1.847, 4.672, 9.058], [9.552, 6.965, 2.971], [7.683, 5.052, 7.745], [6.557, 9.791, 10.401], [3.705, 10.344, 9.36], [3.296, 7.195, 2.931], [8.486, 7.297, 9.605]]}}, "run_times": ["a learned potential's quench at 7 K/ps in LAMMPS, 4 melts to a run, 4 runs (401 atoms): 2,391 to 4,129 s each on 4 vCPUs (AMD EPYC, Intel Xeon).", "a learned potential's quench of 6 small cells in LAMMPS (81 atoms): 235 s on 4 vCPUs (AMD EPYC).", "r²SCAN relaxation, 6 runs (76 to 81 atoms): 47 to 122 s each on 16 vCPUs (AMD EPYC, Intel Xeon).", "r²SCAN single point, 6 runs (76 to 81 atoms): 9 to 21 s each on 16 vCPUs (AMD EPYC, Intel Xeon).", "HSE06 single point, 6 runs (76 to 81 atoms): 23 to 39 s each on 16 vCPUs (Intel Xeon)."]}